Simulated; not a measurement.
{"formula": "Sr3WO5Cl2", "space_group": "Cmcm", "property": "orbital make-up of the electronic states", "method": {"name": "r²SCAN, with Löwdin's projections of the states", "program": "our DFT code", "known_error": "In our tests on 61 crystals, our DFT code and VASP agreed within 0.05 eV on a centre and 1 point on a share nine times in ten, but another choice of orbitals often changes a share by 10 to 60% of itself, and typically moves a centre by 0.1 eV, or by 0.3 for an early metal's d and 0.7 for a metal's p."}, "notes": ["Our DFT code projects the states on free atoms' orbitals, made orthogonal by Löwdin's method, and our own script averages over energy, so counts and shares are approximate.", "A shell's centre is the mean energy of the middle 80% of its filled states, over all its element's atoms, and its marks are the means around their 10% and 90% points. Its count includes its share of the bonds, so a formally empty shell has one too.", "What a shell has below the lowest energy that is counted, as in the 2s bands of N, O and F, is left out, so its count can be short.", "Energies are from the valence-band top, and states are counted down to −12 eV. A shell may have gaps between its marks, so its centre is a mean and needn't be a level. Weight in a distant band can pull a mark far out, and the centre too.", "The shares of the highest filled and the lowest empty state are means over any states that are degenerate with them. Those within 0.3 eV can differ, since a flatter band nearby can outweigh that state.", "The rest of the states lies in shells that aren't named, such as most elements' outer s, or in no orbital, as between the atoms. Most metals' empty p shells aren't projected on, so their neighbours' counts and shares take in part of that weight.", "The empty d shell of Sr is projected on for the shares, and not for the counts.", "The d shell of Sr is wide enough to take in part of the neighbours' states, so its weight in the filled states can be too high.", "These states are calculated without spin–orbit coupling, which would split W 5d.", "The remaining notes are on the crystal's structure and ground state.", "In a wide-gap oxide of Ti, V, Nb, Ta, Mo or W, the gap in r²SCAN is typically 0 to 15% below the measured edge of absorption, by our tests."], "values": {"filled_shells": {"W 5d": {"electrons_per_atom": 3.1, "centre_eV": -4.01, "lower_mark_eV": -4.3, "upper_mark_eV": -3.5}, "O 2p": {"electrons_per_atom": 5.0, "centre_eV": -2.08, "lower_mark_eV": -4.1, "upper_mark_eV": -0.6}, "Cl 3p": {"electrons_per_atom": 5.8, "centre_eV": -1.91, "lower_mark_eV": -2.8, "upper_mark_eV": -1.1}}, "shares_within_0.3_eV_of_the_valence_band_top_percent": {"O 2p": 95, "Sr 4d": 4, "the rest": 1}, "shares_within_0.3_eV_of_the_conduction_band_bottom_percent": {"W 5d": 65, "O 2p": 25, "Sr 4d": 5, "the rest": 4}, "shares_of_the_highest_filled_state_percent": {"O 2p": 96, "Sr 4d": 2, "the rest": 1}, "shares_of_the_lowest_empty_state_percent": {"W 5d": 65, "O 2p": 22, "Sr 4d": 9, "the rest": 4}}, "structure": {"cell": {"a": 5.631, "b": 12.945, "c": 11.17}, "sites": [["Sr", "4c", 0, 0.0924, 0.25], ["Sr", "8f", 0, 0.3429, 0.0412], ["W", "4c", 0, 0.755, 0.25], ["O", "4c", 0, 0.8892, 0.25], ["O", "16h", 0.2299, 0.2829, 0.6336], ["Cl", "4a", 0, 0, 0], ["Cl", "4c", 0, 0.4979, 0.25]], "relaxed_in": "r²SCAN", "starting_structure": "a guess, made by putting other elements into another crystal's structure, and relaxing or resizing it with learned potentials"}, "ground_state": {"method": "r²SCAN", "program": "our DFT code", "energy_above_hull_meV_per_atom": 0, "magnetic_order": "none"}, "run_times": {"this_property": ["Our DFT code, r²SCAN single point with density of states, 2 runs (22 atoms, 75 k-points, 605-point k-mesh for the density of states): 62 to 66 s each on 16 vCPUs (Intel Xeon).", "Of these, the runs added for the analysis of the shells (methods run: r²SCAN) used 18 vCPU-minutes.", "Of these, the runs added for the analysis of the band edges (methods run: r²SCAN) used 17 vCPU-minutes.", "A calculation may also rest on runs that weren't added for it."]}}